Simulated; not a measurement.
{"formula": "Ra(OH)At·4H2O", "space_group": "P-1", "property": "Bader charges", "method": {"name": "r²SCAN+rVV10, with Bader's analysis of the density", "program": "our DFT code", "known_error": "In our tests on over 100 crystals, our DFT code's and VASP's mean charges of an element differed by 0.01 e in the median, and by about 0.3 e at most, in perchlorates, where our DFT code's match a calculation with all the electrons."}, "notes": ["Sites are numbered by element in the order of the structure's list, and are given only where an element's atoms differ by 0.05 e or more.", "A Bader charge is not an oxidation state: in a salt it's usually smaller, and in an alloy it also counts how the atoms share the space.", "Our own script averages the atoms' charges, and gives any maximum of the density on a bond between two like atoms of a non-metal or metalloid to those atoms.", "The values leave out spin–orbit coupling.", "The remaining notes are on the crystal's structure and ground state.", "Nearly all the compounds of At and Ra from which the hull is built are copies of like elements' compounds, so a missing competing phase is likelier than usual.", "Spin–orbit coupling, left out unless a result names it, is strong in At. In our r²SCAN tests it raised four astatides' formation energies by 0.2 eV per At atom, lowered KAtF₄'s by as much, and narrowed the astatides' gaps by up to 0.9 eV.", "The gap in r²SCAN+rVV10 is typically 20 to 30% too narrow, by our tests.", "With spin–orbit coupling a gap in r²SCAN+rVV10 is usually too narrow, so it needn't be nearer the real one than the gap without."], "values": {"mean_charges_e": {"Ra": 1.71, "O": -1.28, "H": 0.6, "At": -0.69}, "charges_of_unlike_sites_e": {"H1": 0.58, "H2": 0.57, "H3": 0.57, "H4": 0.64, "H5": 0.64, "H6": 0.64, "H7": 0.64, "H8": 0.54, "H9": 0.58}, "mean_basin_volumes_Å3": {"Ra": 27.9, "O": 17.9, "H": 2.4, "At": 58.5}}, "structure": {"cell": {"a": 6.357, "b": 8.214, "c": 8.176, "alpha": 90.89, "beta": 89.87, "gamma": 73.25}, "sites": [["Ra", "2i", 0.175, 0.2206, 0.4637], ["O", "2i", 0.1685, 0.9234, 0.6532], ["O", "2i", 0.1881, 0.5088, 0.665], ["O", "2i", 0.2194, 0.6543, 0.3275], ["O", "2i", 0.4314, 0.8935, 0.3351], ["O", "2i", 0.496, 0.3498, 0.3177], ["H", "2i", 0.1409, 0.9636, 0.7659], ["H", "2i", 0.1563, 0.6651, 0.2182], ["H", "2i", 0.1643, 0.4786, 0.7765], ["H", "2i", 0.3011, 0.8201, 0.6599], ["H", "2i", 0.3153, 0.5604, 0.6729], ["H", "2i", 0.3301, 0.5371, 0.3288], ["H", "2i", 0.3555, 0.8035, 0.3323], ["H", "2i", 0.4741, 0.3306, 0.2025], ["H", "2i", 0.489, 0.8937, 0.2247], ["At", "2i", 0.1674, 0.2142, -0.0027]], "relaxed_in": "r²SCAN+rVV10", "starting_structure": "a guess, made by putting other elements into another crystal's structure, with its cell estimated from like compounds, by learned potentials and a fit to DFT's volumes"}, "ground_state": {"method": "r²SCAN+rVV10", "program": "our DFT code", "energy_above_hull_meV_per_atom": 0, "magnetic_order": "none"}, "notes_on_the_results": {"notes": ["The basins leave out 3% of the cell, where the density is under 0.001 electrons per bohr³."]}, "run_times": {"this_property": ["Our DFT code, r²SCAN+rVV10 single point with Bader charges (32 atoms, 120 k-points): 38 s on 16 vCPUs (Intel Xeon)."]}}